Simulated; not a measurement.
{"material": "Pm-3m Na₃OCl(100) on I4/mmm CaO₂(001)", "family": "junctions of semiconductors and insulators", "design": {"substrate": "CaO2", "film": "Na3OCl", "fit": 1}, "method": "One abrupt interface between two stoichiometric slabs in vacuum, at 0 K, with the film strained to the substrate. Indices are on the axes of each space group's standard setting. Each crystal was relaxed beforehand in r²SCAN+rVV10 in VASP. The learned potential PET-MAD ranked its faces and endings, and with D3 chose the arrangement, and but for magnetic metals and some other magnets set the film's thinning and inner displacements and each slab's far face, which DFT holds as they are. r²SCAN+rVV10 in our DFT code (PAW, 480 eV, dipole correction) relaxed up to 6 Å on each side of the interface, and the same atoms of each slab alone, for up to three pairs of endings. The values are those of the pair with the highest work of separation less the cost of its two cuts, which is the potential's less what the bare slabs gain in DFT. Band edges are those of the unstrained bulk crystals in HSE06, plus any spin–orbit shift from r²SCAN in VASP, lined up by the atoms' potentials in each slab's middle, and followed to the interface along any field there.", "check_against_measurements": {"summary": "The valence offsets were compared with published measurements on 103 pairs, whatever face was measured, and the conduction offsets on 40, many of them derived from measured gaps. They were 0.91 and 0.93 eV off (root mean square). Half of the valence offsets were within 0.38 eV, but 19 missed by over 1 eV, and the worst by 3.9 eV. Sorted afterwards, those with a face that is said to be made neutral by a partly filled plane, or with a warning of a field, did no better than predicting no change, and those with a gap of over 6 eV were about 1.2 eV off. The work and the dipole are unchecked. About a fifth of the library was added after this comparison: most of its magnets, ordered alloys and semimetals, every crystal of over 24 atoms, and those with Pr, Nd or a noble gas.", "properties": {"valence offset": {"bar": "missed, with a mean error in a change of 0.92 eV, against a bar of 0.35 and 1.76 for predicting no change", "least_change_taken_as_resolved": "0.95 eV"}, "conduction offset": {"bar": "missed, with a mean error in a change of 0.70 eV, against a bar of 0.35 and 1.42 for predicting no change", "least_change_taken_as_resolved": "0.95 eV"}}}, "known_limit": "Our DFT code often warns that a k-mesh, which is shifted off Γ, lacks the crystal's symmetry. For 107 bulk crystals with that warning, the HSE06 gaps were within 0.1 eV of VASP's. Its effect on the slabs is untested.", "warnings": ["Nothing tests how far the two crystals would react in time, or whether this interface could be grown. Other faces, endings or oxygen contents can give very different values."], "substrate": {"formula": "CaO2", "space_group": "I4/mmm", "lattice_lengths_A": [3.273, 3.273, 6.634], "face": "(001)", "cells_in_the_ending": 1, "outer_planes_before_relaxing": "O, Ca at 0.8 Å, O at 1.5 Å", "on_the_relaxed_bare_face": "each element's outermost atom lies at a depth of 0.0 Å for O and 0.8 Å for Ca", "hse06_gap_eV": 5.11, "r2scan_rvv10_gap_without_spin_orbit_coupling_eV": 3.51, "spin_orbit_coupling_included": false, "bare_ionisation_energy_eV": 6.44, "bare_electron_affinity_eV": 1.33}, "film": {"formula": "Na3OCl", "space_group": "Pm-3m", "lattice_lengths_A": [4.433, 4.433, 4.433], "face": "(100)", "cells_in_the_ending": 1, "outer_planes_before_relaxing": "Na₂O, NaCl at 2.2 Å", "on_the_relaxed_bare_face": "each element's outermost atom lies at a depth of 0.0 Å for Na, 0.0 Å for O and 2.1 Å for Cl", "note": "The lattice lengths are the unstrained crystal's, and the bare levels the strained film's.", "hse06_gap_eV": 3.66, "r2scan_rvv10_gap_without_spin_orbit_coupling_eV": 2.75, "spin_orbit_coupling_included": false, "bare_ionisation_energy_eV": 5.63, "bare_electron_affinity_eV": 1.97}, "fit": "1 cell of Na₃OCl(100) on 2 of CaO₂(001), with [001] along [110], in 21.4 Å² and 61 atoms; the film is strained by +4.4% and +4.4% in the plane and −1.5% along its normal", "values": {"valence_offset_eV": -0.26, "conduction_offset_eV": -1.71, "work_of_separation_J_per_m2": 1.03, "shortest_distance_across_A": 2.21, "interface_dipole_eV": -1.07, "alignment": "staggered (type II), with the lower conduction edge in Na₃OCl and the higher valence edge in CaO₂"}, "standard_errors": {}, "definitions": {"valence_offset_eV": "The film's valence edge less the substrate's.", "conduction_offset_eV": "The film's conduction edge less the substrate's.", "work_of_separation_J_per_m2": "The energy to part the interface into two relaxed slabs, with the film still strained.", "shortest_distance_across_A": "The shortest distance between an atom of the substrate and one of the film.", "interface_dipole_eV": "How far joining raises the film's levels against the substrate's, from where a common vacuum level puts them."}, "search": ["the learned potential PET-MAD, with D3's dispersion, relaxed 32 placings of 2 pairs of endings, and has a work of separation of 1.12 J/m² for this one", "CaO₂ ends, before relaxing and in one cell of its face, in O, Ca at 0.8 Å, O at 1.5 Å", "Na₃OCl ends, before relaxing and in one cell of its face, in Na₂O, NaCl at 2.2 Å"], "other_endings": ["in the same DFT with Na₃OCl ending in NaCl, Na₂O at 2.2 Å, which ranks 0.60 J/m² behind: valence offset +1.53 eV, conduction offset +0.08 eV, dipole −0.35 eV and work of separation 0.43 J/m², with a bare ionisation energy of 4.56 eV for Na₃OCl and Na–O nearest across (its joined cell's furthest atom, of Ca, moved 0.42 Å)"], "bonding": "shortest distance across 2.21 Å (Na–O, the film's atom first); contacts within 1.17 times their covalent radii and 0.7 Å of both atoms' shortest: Na–O 9.3 per nm² at 2.21–2.28 Å, O–Ca 4.7 per nm² at 2.36 Å", "structure": {"cell_A": [[3.273, 3.273, 0.0], [-3.273, 3.273, 0.0], [0.0, 0.0, 53.76]], "symbols": "O Ca O O Ca O O Ca O O Ca O O Ca O O Ca O O Ca O O Ca O O Ca O O Ca O O Ca O O Ca O Na Cl Na Na O Na Cl Na Na O Na Cl Na Na O Na Cl Na Na O Na Cl Na Na O", "substrate_atoms": 36, "positions_from_the_learned_potential_A": [[-0.0, 6.54, 6.84], [-1.64, 4.9, 7.66], [-0.0, 6.54, 8.35], [1.62, 1.64, 10.2], [3.26, 3.27, 10.96], [1.64, 1.64, 11.7], [0.0, 0.0, 13.51], [1.64, 1.64, 14.26], [0.0, 0.0, 15.01], [1.64, 1.64, 16.83], [0.0, 0.0, 17.58], [1.64, 1.64, 18.33], [0.0, 0.0, 20.14], [-1.65, 4.89, 20.79], [-0.04, 6.5, 21.63], [1.71, 1.72, 23.79], [0.05, 0.06, 23.93], [1.41, 1.42, 25.22], [-0.0, 3.26, 6.84], [1.63, 4.9, 7.66], [-0.0, 3.27, 8.35], [1.62, 4.91, 10.2], [-0.01, 3.27, 10.96], [-1.64, 1.64, 11.7], [0.0, 3.27, 13.51], [1.64, 4.91, 14.26], [0.0, 3.27, 15.01], [1.64, 4.91, 16.83], [0.0, 3.27, 17.58], [1.64, 4.91, 18.33], [0.0, 3.27, 20.14], [1.62, 4.89, 20.96], [-0.03, 3.24, 21.65], [-1.4, 1.88, 23.58], [-0.07, 3.22, 24.94], [1.53, 4.82, 25.0], [0.01, 3.31, 46.92], [0.0, 0.02, 46.77], [1.65, 1.67, 44.74], [-1.63, 1.67, 44.74], [0.01, 3.31, 44.78], [0.0, 3.3, 42.58], [0.0, 0.04, 42.56], [1.64, 1.67, 40.4], [-1.63, 1.67, 40.4], [0.01, 3.31, 40.4], [0.01, 3.31, 38.22], [0.01, 0.03, 38.22], [1.64, 1.67, 36.03], [-1.63, 1.67, 36.03], [0.01, 3.31, 36.04], [0.01, 3.31, 33.85], [0.01, 0.03, 33.85], [1.64, 1.67, 31.67], [-1.63, 1.67, 31.67], [0.01, 3.31, 31.67], [-0.0, 3.3, 29.49], [0.01, 0.05, 29.55], [1.7, 1.72, 27.38], [-1.6, 1.68, 27.26], [0.03, 3.32, 27.31]], "relaxed_positions_A": [[-0.0, 6.54, 6.84], [-1.64, 4.9, 7.66], [-0.0, 6.54, 8.35], [1.62, 1.64, 10.2], [3.26, 3.27, 10.96], [1.64, 1.64, 11.7], [0.0, 0.0, 13.51], [1.64, 1.64, 14.26], [0.0, 0.0, 15.01], [1.64, 1.64, 16.83], [0.0, 0.0, 17.58], [1.64, 1.64, 18.33], [0.0, 0.0, 20.14], [-1.66, 4.89, 20.8], [-0.06, 6.49, 21.63], [1.72, 1.72, 23.73], [0.06, 0.07, 23.91], [1.44, 1.45, 25.18], [-0.0, 3.26, 6.84], [1.63, 4.9, 7.66], [-0.0, 3.27, 8.35], [1.62, 4.91, 10.2], [-0.01, 3.27, 10.96], [-1.64, 1.64, 11.7], [0.0, 3.27, 13.51], [1.64, 4.91, 14.26], [0.0, 3.27, 15.01], [1.64, 4.91, 16.83], [0.0, 3.27, 17.58], [1.64, 4.91, 18.33], [0.0, 3.27, 20.14], [1.61, 4.88, 21.0], [-0.04, 3.23, 21.64], [-1.39, 1.89, 23.55], [-0.05, 3.24, 24.92], [1.55, 4.83, 24.98], [0.03, 3.31, 46.91], [0.01, 0.03, 46.76], [1.67, 1.68, 44.74], [-1.62, 1.67, 44.73], [0.02, 3.31, 44.77], [0.01, 3.3, 42.57], [0.02, 0.04, 42.55], [1.65, 1.67, 40.39], [-1.62, 1.67, 40.39], [0.02, 3.31, 40.39], [0.02, 3.31, 38.21], [0.02, 0.03, 38.21], [1.65, 1.67, 36.03], [-1.62, 1.67, 36.03], [0.02, 3.31, 36.03], [0.02, 3.31, 33.84], [0.02, 0.03, 33.84], [1.65, 1.67, 31.66], [-1.62, 1.67, 31.66], [0.02, 3.31, 31.66], [0.02, 3.3, 29.47], [0.03, 0.05, 29.46], [1.69, 1.7, 27.36], [-1.6, 1.68, 27.25], [0.03, 3.32, 27.27]], "largest_force_eV_per_A": 0.021}, "notes_on_the_results": {"warnings": ["In the slab of Na₃OCl, the elements' potentials have shifted from the bulk's by amounts that differ by 0.28 eV, and their mean places its edges."]}, "run_times": ["structure search with the learned potential PET-MAD and D3 (61 atoms): 148 s on 16 vCPUs (AMD EPYC).", "r²SCAN+rVV10 potentials and edges of a bulk crystal in our DFT code, 2 runs (3 to 5 atoms): 4 s each on 16 vCPUs (AMD EPYC).", "HSE06 band edges of a bulk crystal in our DFT code, 2 runs (3 to 5 atoms): 6 to 7 s each on 16 vCPUs (AMD EPYC).", "r²SCAN+rVV10 relaxation of a slab in our DFT code, 5 runs (25 to 61 atoms): 23 to 251 s each on 16 vCPUs (AMD EPYC, Intel Xeon).", "r²SCAN+rVV10 single point of a slab in our DFT code, 5 runs (25 to 61 atoms): 16 to 93 s each on 16 vCPUs (AMD EPYC, Intel Xeon)."]}